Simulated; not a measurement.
{"formula": "Sc4Pd2Ga5", "space_group": "P2/m", "property": "orbital make-up of the electronic states", "method": {"name": "r²SCAN, with Löwdin's projections of the states", "program": "our DFT code", "known_error": "In our tests on 61 crystals, our DFT code and VASP agreed within 0.05 eV on a centre and 1 point on a share nine times in ten, but another choice of orbitals often changes a share by 10 to 60% of itself, and typically moves a centre by 0.1 eV, or by 0.3 for an early metal's d and 0.7 for a metal's p."}, "notes": ["Our DFT code projects the states on free atoms' orbitals, made orthogonal by Löwdin's method, and our own script averages over energy, so counts and shares are approximate.", "A shell's centre is the mean energy of the middle 80% of its filled states, over all its element's atoms, and its marks are the means around their 10% and 90% points. Its count includes its share of the bonds, so a formally empty shell has one too.", "Energies are from the Fermi level, and states are counted down to −12 eV, or −17 for Sc 3d, Ga 4s and Ga 4p. A shell may have gaps between its marks, so its centre is a mean and needn't be a level. Weight in a distant band can pull a mark far out, and the centre too.", "Densities of states are of both spins, and are converged to about 5%, except beside narrow peaks and in dips. Those at the Fermi level are averaged over about 0.1 eV, so beside a steep edge they take in its tail.", "The rest of the states lies in shells that aren't named, such as most elements' outer s, or in no orbital, as between the atoms. Most metals' empty p shells aren't projected on, so their neighbours' counts and shares take in part of that weight.", "The d shell of Sc is wide enough to take in part of the neighbours' states, so its weight in the filled states and at the Fermi level can be too high."], "values": {"filled_shells": {"Sc 3d": {"electrons_per_atom": 1.8, "centre_eV": -2.07, "lower_mark_eV": -5.5, "upper_mark_eV": -0.3}, "Pd 4d": {"electrons_per_atom": 9.2, "centre_eV": -3.79, "lower_mark_eV": -4.9, "upper_mark_eV": -2.4}, "Ga 4s": {"electrons_per_atom": 1.2, "centre_eV": -6.35, "lower_mark_eV": -9.1, "upper_mark_eV": -2.4}, "Ga 4p": {"electrons_per_atom": 2.3, "centre_eV": -2.82, "lower_mark_eV": -7.1, "upper_mark_eV": -0.6}}, "states_at_the_fermi_level_per_eV_per_atom": 0.51, "mean_states_per_eV_per_atom_in_ranges_from_the_fermi_level": {"−1.5 to 0 eV": 0.54, "−0.3 to 0 eV": 0.5, "0 to 0.3 eV": 0.57, "0 to 1.5 eV": 0.58}, "shares_at_the_fermi_level_percent": {"Sc 3d": 53, "Ga 4p": 32, "Pd 4d": 4, "Ga 4s": 3, "the rest": 9}, "states_at_the_fermi_level_per_eV_per_atom_of_its_element": {"Sc 3d": 0.74, "Pd 4d": 0.1, "Ga 4s": 0.033, "Ga 4p": 0.36}}, "structure": {"cell": {"a": 6.906, "b": 3.212, "c": 9.015, "beta": 94.51}, "sites": [["Sc", "2m", 0.243, 0, 0.5574], ["Sc", "2m", 0.3289, 0, 0.1198], ["Pd", "2n", 0.4301, 0.5, 0.3553], ["Ga", "1b", 0, 0.5, 0], ["Ga", "2n", 0.0521, 0.5, 0.3015], ["Ga", "2n", 0.3094, 0.5, 0.8414]], "relaxed_in": "r²SCAN", "starting_structure": "a guess, made by putting other elements into a known structure and scaling its cell"}, "ground_state": {"method": "r²SCAN", "program": "our DFT code", "energy_above_hull_meV_per_atom": 121, "magnetic_order": "none"}, "notes_on_the_results": {"notes": ["Within 1.5 eV of the Fermi level the density of states, per eV and atom and averaged over about 0.1 eV, is highest (0.70) at +1.00 eV. Within 1.5 eV of the Fermi level it is lowest (0.47) at +1.25 eV."]}, "run_times": {"this_property": ["Our DFT code, r²SCAN single point with density of states (11 atoms, 220 k-points, 1,600-point k-mesh for the density of states): 26 s on 16 vCPUs (AMD EPYC)."]}}